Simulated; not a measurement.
{"series": "On LaCl₃(10-10), one La atom takes 2 of a neutral base", "what_changes": "the ligand", "about": "These values are gathered from the members' own records, and the series may have further members that aren't given here. A pair of members is compared in the methods that have both. The methods disagree on it if two put it in opposite orders, each by more than any stated margin, and it's otherwise too close to tell if one is within that margin. Signs are counted likewise. A percentage is null where the mean size is within the margin. Agreement between methods doesn't show that they're right.", "quantities": [{"quantity": "the energy to take up the last ligand, in eV", "methods_and_checks": ["A model of a step in thermal atomic layer etching. Materials and reagents are varied systematically, so this pair needn't be a known or workable etch. Each value is the energy of its equation's right side less the left, so a large positive one is a very unfavourable step. What isn't in square brackets is a gas. Each gas is the one written molecule, though some would condense or form dimers, as those of Al and Ga do strongly. Plane-wave PAW DFT, with no zero-point terms. Learned potentials proposed the structures, r²SCAN+rVV10 converged them, and any other method is a single point on those. RPBE has no dispersion term, so can put a state that dispersion binds, as it does a large adsorbed molecule, far too high. This sort of step hasn't been checked against measurements on surfaces. With two or more ligands on the atom, one search alone can miss a far lower form. "], "members": [{"member": "CO", "note": "[La with 1 CO] + CO → [La with 2 CO]. By a learned potential, the surface with 2 CO on its La atom is metastable by about 0.4 eV.", "r²SCAN+rVV10": -0.1, "HSE06-D3(BJ)": -0.07, "rev-vdW-DF2": -0.07, "RPBE": 0.26, "ωB97M-V": -0.02}, {"member": "NH₃", "note": "[La with 1 NH₃] + NH₃ → [La with 2 NH₃]. By a learned potential, the surface with 2 NH₃ on its La atom is metastable by about 0.5 eV.", "r²SCAN+rVV10": -0.61, "HSE06-D3(BJ)": -0.57, "rev-vdW-DF2": -0.53, "RPBE": -0.19, "ωB97M-V": -0.6}, {"member": "NMe₃", "note": "One of its states wasn't found as a sound minimum, though it may have one."}, {"member": "N₂H₄", "note": "[La with 1 N₂H₄] + N₂H₄ → [La with 2 N₂H₄]. With 1 N₂H₄, 1 of the surface's own Cl has gone to a new site, and that state's energy includes this, on which the methods can differ much. With 2 N₂H₄, 1 of the surface's own Cl has gone to a new site, and that state's energy includes this, on which the methods can differ much.", "r²SCAN+rVV10": -1.05, "HSE06-D3(BJ)": -0.98, "rev-vdW-DF2": -0.95, "RPBE": -0.27, "ωB97M-V": -1.11}, {"member": "PEt₃", "note": "[La with 1 PEt₃] + PEt₃ → [La with 2 PEt₃]. PEt₃ is triethylphosphine. By a learned potential, the surface with 2 PEt₃ on its La atom is metastable by about 0.7 eV.", "r²SCAN+rVV10": -0.57, "HSE06-D3(BJ)": -0.71, "rev-vdW-DF2": -0.49, "RPBE": 0.83, "ωB97M-V": -0.69}, {"member": "PF₃", "note": "[La with 1 PF₃] + PF₃ → [La with 2 PF₃]. With 2 PF₃, 1 of the surface's own Cl has gone to a new site, and that state's energy includes this, on which the methods can differ much. In r²SCAN+rVV10 the last PF₃'s uptake costs energy. Only forms that hold it on this La atom were counted, so that state may be a forced one, whose energy includes the cost of opening the site, or a lower form was missed. The bonds that tie the atom to the surface fall from 8 to 7. By a learned potential, the surface with 2 PF₃ on its La atom is metastable by about 1.2 eV.", "r²SCAN+rVV10": 0.62, "HSE06-D3(BJ)": 0.65, "rev-vdW-DF2": 0.72, "RPBE": 1.26, "ωB97M-V": 0.77}, {"member": "PMe₃", "note": "[La with 1 PMe₃] + PMe₃ → [La with 2 PMe₃]. PMe₃ is trimethylphosphine. By a learned potential, the surface with 2 PMe₃ on its La atom is metastable by about 0.7 eV.", "r²SCAN+rVV10": -0.51, "HSE06-D3(BJ)": -0.62, "rev-vdW-DF2": -0.43, "RPBE": 0.48, "ωB97M-V": -0.58}, {"member": "SMe₂", "note": "One of its states wasn't found as a sound minimum, though it may have one."}, {"member": "THF", "note": "[La with 1 THF] + THF → [La with 2 THF]. THF is tetrahydrofuran. By a learned potential, the surface with 2 THF on its La atom is metastable by about 0.5 eV.", "r²SCAN+rVV10": -0.54, "HSE06-D3(BJ)": -0.5, "rev-vdW-DF2": -0.46, "RPBE": 0.41, "ωB97M-V": -0.62}, {"member": "py", "note": "[La with 1 py] + pyridine → [La with 2 py]. py is pyridine. By a learned potential, the surface with 2 py on its La atom is metastable by about 0.7 eV.", "r²SCAN+rVV10": -0.48, "HSE06-D3(BJ)": -0.53, "rev-vdW-DF2": -0.43, "RPBE": 0.26, "ωB97M-V": -0.53}], "agreement": {"margin": 0.03, "all methods but RPBE": {"on_each_member's_sign": {"agree": 7, "disagree": 0, "too_close_to_tell": 1}, "on_each_pair's_order": {"agree": 21, "disagree": 3, "too_close_to_tell": 4}}, "all methods": {"on_each_member's_sign": {"agree": 3, "disagree": 5}, "on_each_pair's_order": {"agree": 15, "disagree": 11, "too_close_to_tell": 2}}, "HSE06-D3(BJ) against r²SCAN+rVV10": {"on_each_member's_sign": {"agree": 8, "disagree": 0}, "on_each_pair's_order": {"agree": 22, "disagree": 2, "too_close_to_tell": 4}, "mean_difference": -0.0112, "mean_absolute_difference_as_percent_of_the_mean_size": 11.4, "mean_absolute_difference_in_changes_between_members_as_percent_of_their_mean_size": 17.1}, "rev-vdW-DF2 against r²SCAN+rVV10": {"on_each_member's_sign": {"agree": 8, "disagree": 0}, "on_each_pair's_order": {"agree": 24, "disagree": 0, "too_close_to_tell": 4}, "mean_difference": 0.075, "mean_absolute_difference_as_percent_of_the_mean_size": 13.4, "mean_absolute_difference_in_changes_between_members_as_percent_of_their_mean_size": 5.1}, "ωB97M-V against r²SCAN+rVV10": {"on_each_member's_sign": {"agree": 7, "disagree": 0, "too_close_to_tell": 1}, "on_each_pair's_order": {"agree": 22, "disagree": 1, "too_close_to_tell": 5}, "mean_difference": -0.0175, "mean_absolute_difference_as_percent_of_the_mean_size": 13.8, "mean_absolute_difference_in_changes_between_members_as_percent_of_their_mean_size": 20.2}, "RPBE against r²SCAN+rVV10": {"on_each_member's_sign": {"agree": 3, "disagree": 5}, "on_each_pair's_order": {"agree": 18, "disagree": 6, "too_close_to_tell": 4}, "mean_difference": 0.785, "mean_absolute_difference_as_percent_of_the_mean_size": 140.2, "mean_absolute_difference_in_changes_between_members_as_percent_of_their_mean_size": 76.3}}}, {"quantity": "the energy for the atom to leave with its ligands, in eV", "methods_and_checks": ["A model of a step in thermal atomic layer etching. Materials and reagents are varied systematically, so this pair needn't be a known or workable etch. Each value is the energy of its equation's right side less the left, so a large positive one is a very unfavourable step. What isn't in square brackets is a gas. Each gas is the one written molecule, though some would condense or form dimers, as those of Al and Ga do strongly. Plane-wave PAW DFT, with no zero-point terms. Learned potentials proposed the structures, r²SCAN+rVV10 converged them, and any other method is a single point on those. RPBE has no dispersion term, so can put a state that dispersion binds, as it does a large adsorbed molecule, far too high. This sort of step hasn't been checked against measurements on surfaces. With two or more ligands on the atom, one search alone can miss a far lower form. "], "members": [{"member": "CO", "note": "[La with 2 CO] → [vacancy] + LaCl₃(CO)₂. By a learned potential, the surface with 2 CO on its La atom is metastable by about 0.4 eV.", "r²SCAN+rVV10": 4.6, "HSE06-D3(BJ)": 4.75, "rev-vdW-DF2": 4.15, "RPBE": 1.51, "ωB97M-V": 5.07}, {"member": "NH₃", "note": "[La with 2 NH₃] → [vacancy] + LaCl₃(NH₃)₂. By a learned potential, the surface with 2 NH₃ on its La atom is metastable by about 0.5 eV.", "r²SCAN+rVV10": 4.47, "HSE06-D3(BJ)": 4.58, "rev-vdW-DF2": 4.01, "RPBE": 1.36, "ωB97M-V": 4.94}, {"member": "NMe₃", "note": "One of its states wasn't found as a sound minimum, though it may have one."}, {"member": "N₂H₄", "note": "[La with 2 N₂H₄] → [vacancy] + LaCl₃(N₂H₄)₂. With 2 N₂H₄, 1 of the surface's own Cl has gone to a new site, and that state's energy includes this, on which the methods can differ much.", "r²SCAN+rVV10": 4.72, "HSE06-D3(BJ)": 4.92, "rev-vdW-DF2": 4.3, "RPBE": 1.56, "ωB97M-V": 5.2}, {"member": "PEt₃", "note": "[La with 2 PEt₃] → [vacancy] + LaCl₃(PEt₃)₂. By a learned potential, the surface with 2 PEt₃ on its La atom is metastable by about 0.7 eV.", "r²SCAN+rVV10": 4.48, "HSE06-D3(BJ)": 4.76, "rev-vdW-DF2": 4.03, "RPBE": 0.11, "ωB97M-V": 5.17}, {"member": "PF₃", "note": "[La with 2 PF₃] → [vacancy] + LaCl₃(PF₃)₂. With 2 PF₃, 1 of the surface's own Cl has gone to a new site, and that state's energy includes this, on which the methods can differ much. In r²SCAN+rVV10 the last PF₃'s uptake costs energy. Only forms that hold it on this La atom were counted, so that state may be a forced one, whose energy includes the cost of opening the site, or a lower form was missed. The bonds that tie the atom to the surface fall from 8 to 7. By a learned potential, the surface with 2 PF₃ on its La atom is metastable by about 1.2 eV.", "r²SCAN+rVV10": 3.98, "HSE06-D3(BJ)": 4.19, "rev-vdW-DF2": 3.55, "RPBE": 0.73, "ωB97M-V": 4.44}, {"member": "PMe₃", "note": "[La with 2 PMe₃] → [vacancy] + LaCl₃(PMe₃)₂. By a learned potential, the surface with 2 PMe₃ on its La atom is metastable by about 0.7 eV.", "r²SCAN+rVV10": 4.5, "HSE06-D3(BJ)": 4.79, "rev-vdW-DF2": 4.06, "RPBE": 0.74, "ωB97M-V": 5.13}, {"member": "SMe₂", "note": "One of its states wasn't found as a sound minimum, though it may have one."}, {"member": "THF", "note": "[La with 2 THF] → [vacancy] + LaCl₃(THF)₂. By a learned potential, the surface with 2 THF on its La atom is metastable by about 0.5 eV.", "r²SCAN+rVV10": 4.3, "HSE06-D3(BJ)": 4.47, "rev-vdW-DF2": 3.84, "RPBE": 0.7, "ωB97M-V": 4.88}, {"member": "py", "note": "[La with 2 py] → [vacancy] + LaCl₃(py)₂. By a learned potential, the surface with 2 py on its La atom is metastable by about 0.7 eV.", "r²SCAN+rVV10": 4.23, "HSE06-D3(BJ)": 4.44, "rev-vdW-DF2": 3.78, "RPBE": 0.7, "ωB97M-V": 4.77}], "agreement": {"margin": 0.03, "all methods but RPBE": {"on_each_member's_sign": {"agree": 8, "disagree": 0}, "on_each_pair's_order": {"agree": 21, "disagree": 2, "too_close_to_tell": 5}}, "all methods": {"on_each_member's_sign": {"agree": 8, "disagree": 0}, "on_each_pair's_order": {"agree": 15, "disagree": 8, "too_close_to_tell": 5}}, "HSE06-D3(BJ) against r²SCAN+rVV10": {"on_each_member's_sign": {"agree": 8, "disagree": 0}, "on_each_pair's_order": {"agree": 22, "disagree": 1, "too_close_to_tell": 5}, "mean_difference": 0.203, "mean_absolute_difference_as_percent_of_the_mean_size": 4.6, "mean_absolute_difference_in_changes_between_members_as_percent_of_their_mean_size": 26.7}, "rev-vdW-DF2 against r²SCAN+rVV10": {"on_each_member's_sign": {"agree": 8, "disagree": 0}, "on_each_pair's_order": {"agree": 25, "disagree": 0, "too_close_to_tell": 3}, "mean_difference": -0.445, "mean_absolute_difference_as_percent_of_the_mean_size": 10.1, "mean_absolute_difference_in_changes_between_members_as_percent_of_their_mean_size": 6.0}, "ωB97M-V against r²SCAN+rVV10": {"on_each_member's_sign": {"agree": 8, "disagree": 0}, "on_each_pair's_order": {"agree": 22, "disagree": 2, "too_close_to_tell": 4}, "mean_difference": 0.54, "mean_absolute_difference_as_percent_of_the_mean_size": 12.2, "mean_absolute_difference_in_changes_between_members_as_percent_of_their_mean_size": 36.6}, "RPBE against r²SCAN+rVV10": {"on_each_member's_sign": {"agree": 8, "disagree": 0}, "on_each_pair's_order": {"agree": 18, "disagree": 3, "too_close_to_tell": 7}, "mean_difference": -3.48, "mean_absolute_difference_as_percent_of_the_mean_size": 79.0, "mean_absolute_difference_in_changes_between_members_as_percent_of_their_mean_size": 180.8}}}, {"quantity": "the energy of the whole removal from this site, in eV", "methods_and_checks": ["A model of a step in thermal atomic layer etching. Materials and reagents are varied systematically, so this pair needn't be a known or workable etch. Each value is the energy of its equation's right side less the left, so a large positive one is a very unfavourable step. What isn't in square brackets is a gas. Each gas is the one written molecule, though some would condense or form dimers, as those of Al and Ga do strongly. Plane-wave PAW DFT, with no zero-point terms. Learned potentials proposed the structures, r²SCAN+rVV10 converged them, and any other method is a single point on those. RPBE has no dispersion term, so can put a state that dispersion binds, as it does a large adsorbed molecule, far too high. This sort of step hasn't been checked against measurements on surfaces. With two or more ligands on the atom, one search alone can miss a far lower form. "], "members": [{"member": "CO", "note": "[surface] + 2 CO → [vacancy] + LaCl₃(CO)₂.", "r²SCAN+rVV10": 3.99, "HSE06-D3(BJ)": 4.18, "rev-vdW-DF2": 3.61, "RPBE": 1.63, "ωB97M-V": 4.55}, {"member": "NH₃", "note": "[surface] + 2 NH₃ → [vacancy] + LaCl₃(NH₃)₂.", "r²SCAN+rVV10": 2.63, "HSE06-D3(BJ)": 2.8, "rev-vdW-DF2": 2.34, "RPBE": 0.46, "ωB97M-V": 3.07}, {"member": "NMe₃", "note": "[surface] + 2 NMe₃ → [vacancy] + LaCl₃(NMe₃)₂.", "r²SCAN+rVV10": 2.25, "HSE06-D3(BJ)": 2.42, "rev-vdW-DF2": 1.99, "RPBE": 0.59, "ωB97M-V": 2.66}, {"member": "N₂H₄", "note": "[surface] + 2 N₂H₄ → [vacancy] + LaCl₃(N₂H₄)₂.", "r²SCAN+rVV10": 2.31, "HSE06-D3(BJ)": 2.6, "rev-vdW-DF2": 2.09, "RPBE": 0.56, "ωB97M-V": 2.8}, {"member": "PEt₃", "note": "[surface] + 2 PEt₃ → [vacancy] + LaCl₃(PEt₃)₂.", "r²SCAN+rVV10": 2.57, "HSE06-D3(BJ)": 2.53, "rev-vdW-DF2": 2.3, "RPBE": 0.76, "ωB97M-V": 3.04}, {"member": "PF₃", "note": "[surface] + 2 PF₃ → [vacancy] + LaCl₃(PF₃)₂.", "r²SCAN+rVV10": 4.05, "HSE06-D3(BJ)": 4.27, "rev-vdW-DF2": 3.87, "RPBE": 2.06, "ωB97M-V": 4.71}, {"member": "PMe₃", "note": "[surface] + 2 PMe₃ → [vacancy] + LaCl₃(PMe₃)₂.", "r²SCAN+rVV10": 2.69, "HSE06-D3(BJ)": 2.73, "rev-vdW-DF2": 2.44, "RPBE": 0.82, "ωB97M-V": 3.21}, {"member": "SMe₂", "note": "[surface] + 2 SMe₂ → [vacancy] + LaCl₃(SMe₂)₂.", "r²SCAN+rVV10": 2.92, "HSE06-D3(BJ)": 3.04, "rev-vdW-DF2": 2.62, "RPBE": 0.98, "ωB97M-V": 3.42}, {"member": "THF", "note": "[surface] + 2 THF → [vacancy] + LaCl₃(THF)₂.", "r²SCAN+rVV10": 2.51, "HSE06-D3(BJ)": 2.73, "rev-vdW-DF2": 2.24, "RPBE": 0.8, "ωB97M-V": 2.9}, {"member": "py", "note": "[surface] + 2 pyridine → [vacancy] + LaCl₃(py)₂.", "r²SCAN+rVV10": 2.47, "HSE06-D3(BJ)": 2.59, "rev-vdW-DF2": 2.15, "RPBE": 0.49, "ωB97M-V": 2.87}], "agreement": {"margin": 0.03, "all methods but RPBE": {"on_each_member's_sign": {"agree": 10, "disagree": 0}, "on_each_pair's_order": {"agree": 37, "disagree": 4, "too_close_to_tell": 4}}, "all methods": {"on_each_member's_sign": {"agree": 10, "disagree": 0}, "on_each_pair's_order": {"agree": 31, "disagree": 10, "too_close_to_tell": 4}}, "HSE06-D3(BJ) against r²SCAN+rVV10": {"on_each_member's_sign": {"agree": 10, "disagree": 0}, "on_each_pair's_order": {"agree": 39, "disagree": 4, "too_close_to_tell": 2}, "mean_difference": 0.15, "mean_absolute_difference_as_percent_of_the_mean_size": 5.6, "mean_absolute_difference_in_changes_between_members_as_percent_of_their_mean_size": 16.0}, "rev-vdW-DF2 against r²SCAN+rVV10": {"on_each_member's_sign": {"agree": 10, "disagree": 0}, "on_each_pair's_order": {"agree": 45, "disagree": 0}, "mean_difference": -0.274, "mean_absolute_difference_as_percent_of_the_mean_size": 9.7, "mean_absolute_difference_in_changes_between_members_as_percent_of_their_mean_size": 9.2}, "ωB97M-V against r²SCAN+rVV10": {"on_each_member's_sign": {"agree": 10, "disagree": 0}, "on_each_pair's_order": {"agree": 43, "disagree": 0, "too_close_to_tell": 2}, "mean_difference": 0.484, "mean_absolute_difference_as_percent_of_the_mean_size": 17.0, "mean_absolute_difference_in_changes_between_members_as_percent_of_their_mean_size": 14.0}, "RPBE against r²SCAN+rVV10": {"on_each_member's_sign": {"agree": 10, "disagree": 0}, "on_each_pair's_order": {"agree": 35, "disagree": 7, "too_close_to_tell": 3}, "mean_difference": -1.92, "mean_absolute_difference_as_percent_of_the_mean_size": 67.8, "mean_absolute_difference_in_changes_between_members_as_percent_of_their_mean_size": 36.7}}}, {"quantity": "the energy of the whole removal from the bulk crystal, in eV", "methods_and_checks": ["A model of a step in thermal atomic layer etching. Materials and reagents are varied systematically, so this pair needn't be a known or workable etch. Each value is the energy of its equation's right side less the left, so a large positive one is a very unfavourable step. What isn't in square brackets is a gas. Each gas is the one written molecule, though some would condense or form dimers, as those of Al and Ga do strongly. Plane-wave PAW DFT, with no zero-point terms. Learned potentials proposed the structures, r²SCAN+rVV10 converged them, and any other method is a single point on those. RPBE has no dispersion term, so can put a state that dispersion binds, as it does a large adsorbed molecule, far too high. This sort of step hasn't been checked against measurements on surfaces. With two or more ligands on the atom, one search alone can miss a far lower form. "], "members": [{"member": "CO", "note": "[La's share of the crystal] + 2 CO → LaCl₃(CO)₂.", "r²SCAN+rVV10": 2.55, "HSE06-D3(BJ)": 2.74, "rev-vdW-DF2": 2.29, "RPBE": 0.92, "ωB97M-V": 2.9}, {"member": "NH₃", "note": "[La's share of the crystal] + 2 NH₃ → LaCl₃(NH₃)₂.", "r²SCAN+rVV10": 1.19, "HSE06-D3(BJ)": 1.35, "rev-vdW-DF2": 1.02, "RPBE": -0.25, "ωB97M-V": 1.43}, {"member": "NMe₃", "note": "[La's share of the crystal] + 2 NMe₃ → LaCl₃(NMe₃)₂.", "r²SCAN+rVV10": 0.81, "HSE06-D3(BJ)": 0.98, "rev-vdW-DF2": 0.67, "RPBE": -0.13, "ωB97M-V": 1.02}, {"member": "N₂H₄", "note": "[La's share of the crystal] + 2 N₂H₄ → LaCl₃(N₂H₄)₂.", "r²SCAN+rVV10": 0.87, "HSE06-D3(BJ)": 1.15, "rev-vdW-DF2": 0.77, "RPBE": -0.15, "ωB97M-V": 1.16}, {"member": "PEt₃", "note": "[La's share of the crystal] + 2 PEt₃ → LaCl₃(PEt₃)₂.", "r²SCAN+rVV10": 1.13, "HSE06-D3(BJ)": 1.08, "rev-vdW-DF2": 0.98, "RPBE": 0.05, "ωB97M-V": 1.4}, {"member": "PF₃", "note": "[La's share of the crystal] + 2 PF₃ → LaCl₃(PF₃)₂.", "r²SCAN+rVV10": 2.61, "HSE06-D3(BJ)": 2.82, "rev-vdW-DF2": 2.55, "RPBE": 1.35, "ωB97M-V": 3.07}, {"member": "PMe₃", "note": "[La's share of the crystal] + 2 PMe₃ → LaCl₃(PMe₃)₂.", "r²SCAN+rVV10": 1.25, "HSE06-D3(BJ)": 1.28, "rev-vdW-DF2": 1.12, "RPBE": 0.1, "ωB97M-V": 1.57}, {"member": "SMe₂", "note": "[La's share of the crystal] + 2 SMe₂ → LaCl₃(SMe₂)₂.", "r²SCAN+rVV10": 1.48, "HSE06-D3(BJ)": 1.6, "rev-vdW-DF2": 1.3, "RPBE": 0.27, "ωB97M-V": 1.77}, {"member": "THF", "note": "[La's share of the crystal] + 2 THF → LaCl₃(THF)₂.", "r²SCAN+rVV10": 1.07, "HSE06-D3(BJ)": 1.28, "rev-vdW-DF2": 0.92, "RPBE": 0.08, "ωB97M-V": 1.26}, {"member": "py", "note": "[La's share of the crystal] + 2 pyridine → LaCl₃(py)₂.", "r²SCAN+rVV10": 1.03, "HSE06-D3(BJ)": 1.14, "rev-vdW-DF2": 0.83, "RPBE": -0.22, "ωB97M-V": 1.23}], "agreement": {"margin": 0.03, "all methods but RPBE": {"on_each_member's_sign": {"agree": 10, "disagree": 0}, "on_each_pair's_order": {"agree": 37, "disagree": 4, "too_close_to_tell": 4}}, "all methods": {"on_each_member's_sign": {"agree": 6, "disagree": 4}, "on_each_pair's_order": {"agree": 31, "disagree": 10, "too_close_to_tell": 4}}, "HSE06-D3(BJ) against r²SCAN+rVV10": {"on_each_member's_sign": {"agree": 10, "disagree": 0}, "on_each_pair's_order": {"agree": 39, "disagree": 4, "too_close_to_tell": 2}, "mean_difference": 0.143, "mean_absolute_difference_as_percent_of_the_mean_size": 10.9, "mean_absolute_difference_in_changes_between_members_as_percent_of_their_mean_size": 16.1}, "rev-vdW-DF2 against r²SCAN+rVV10": {"on_each_member's_sign": {"agree": 10, "disagree": 0}, "on_each_pair's_order": {"agree": 45, "disagree": 0}, "mean_difference": -0.154, "mean_absolute_difference_as_percent_of_the_mean_size": 11.0, "mean_absolute_difference_in_changes_between_members_as_percent_of_their_mean_size": 9.2}, "ωB97M-V against r²SCAN+rVV10": {"on_each_member's_sign": {"agree": 10, "disagree": 0}, "on_each_pair's_order": {"agree": 43, "disagree": 0, "too_close_to_tell": 2}, "mean_difference": 0.282, "mean_absolute_difference_as_percent_of_the_mean_size": 20.2, "mean_absolute_difference_in_changes_between_members_as_percent_of_their_mean_size": 13.6}, "RPBE against r²SCAN+rVV10": {"on_each_member's_sign": {"agree": 6, "disagree": 4}, "on_each_pair's_order": {"agree": 35, "disagree": 6, "too_close_to_tell": 4}, "mean_difference": -1.2, "mean_absolute_difference_as_percent_of_the_mean_size": 85.6, "mean_absolute_difference_in_changes_between_members_as_percent_of_their_mean_size": 36.1}}}]}